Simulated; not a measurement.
{"material": "R3m InSe(0001) on I-42d SiO₂(001)", "family": "junctions of semiconductors and insulators", "design": {"substrate": "SiO2 I-42d", "film": "InSe R3m", "fit": 1}, "method": "One abrupt interface between two stoichiometric slabs in vacuum, at 0 K, with the film strained to the substrate. Indices are on the axes of each space group's standard setting. Each crystal was relaxed beforehand in r²SCAN+rVV10 in VASP. The learned potential PET-MAD ranked its faces and endings, and with D3 chose the arrangement, and but for magnetic metals and some other magnets set the film's thinning and inner displacements and each slab's far face, which DFT holds as they are. r²SCAN+rVV10 in our DFT code (PAW, 480 eV, dipole correction) relaxed up to 6 Å on each side of the interface, and the same atoms of each slab alone, for up to three pairs of endings. The values are those of the pair with the highest work of separation less the cost of its two cuts, which is the potential's less what the bare slabs gain in DFT. Band edges are those of the unstrained bulk crystals in HSE06, plus any spin–orbit shift from r²SCAN in VASP, lined up by the atoms' potentials in each slab's middle, and followed to the interface along any field there.", "check_against_measurements": {"summary": "The valence offsets were compared with published measurements on 103 pairs, whatever face was measured, and the conduction offsets on 40, many of them derived from measured gaps. They were 0.91 and 0.93 eV off (root mean square). Half of the valence offsets were within 0.38 eV, but 19 missed by over 1 eV, and the worst by 3.9 eV. Sorted afterwards, those with a face that is said to be made neutral by a partly filled plane, or with a warning of a field, did no better than predicting no change, and those with a gap of over 6 eV were about 1.2 eV off. The work and the dipole are unchecked. About a fifth of the library was added after this comparison: most of its magnets, ordered alloys and semimetals, every crystal of over 24 atoms, and those with Pr, Nd or a noble gas.", "properties": {"valence offset": {"bar": "missed, with a mean error in a change of 0.92 eV, against a bar of 0.35 and 1.76 for predicting no change", "least_change_taken_as_resolved": "0.95 eV"}, "conduction offset": {"bar": "missed, with a mean error in a change of 0.70 eV, against a bar of 0.35 and 1.42 for predicting no change", "least_change_taken_as_resolved": "0.95 eV"}}}, "known_limit": "Our DFT code often warns that a k-mesh, which is shifted off Γ, lacks the crystal's symmetry. For 107 bulk crystals with that warning, the HSE06 gaps were within 0.1 eV of VASP's. Its effect on the slabs is untested.", "warnings": ["Nothing tests how far the two crystals would react in time, or whether this interface could be grown. Other faces, endings or oxygen contents can give very different values."], "caution": "Some of these results are doubtful; see the notes after them.", "substrate": {"formula": "SiO2", "space_group": "I-42d", "lattice_lengths_A": [4.886, 4.886, 7.298], "face": "(001)", "cells_in_the_ending": 1, "outer_planes_before_relaxing": "O, Si at 0.9 Å, O₂ at 1.8 Å, Si at 2.7 Å (the cut goes through a plane of O₂, and leaves it partly filled, with O)", "on_the_relaxed_bare_face": "each element's outermost atom lies at a depth of 0.0 Å for O and 1.2 Å for Si", "hse06_gap_eV": 7.83, "r2scan_rvv10_gap_without_spin_orbit_coupling_eV": 6.53, "spin_orbit_coupling_included": false, "bare_ionisation_energy_eV": 11.33, "bare_electron_affinity_eV": 3.5}, "film": {"formula": "InSe", "space_group": "R3m", "lattice_lengths_A": [4.022, 4.022, 25.297], "face": "(0001)", "cells_in_the_ending": 1, "outer_planes_before_relaxing": "Se, In at 1.3 Å", "on_the_relaxed_bare_face": "each element's outermost atom lies at a depth of 0.0 Å for Se and 1.2 Å for In", "note": "The lattice lengths are the unstrained crystal's, and the bare levels the strained film's.", "hse06_gap_eV": 1.12, "r2scan_rvv10_gap_without_spin_orbit_coupling_eV": 0.8, "spin_orbit_coupling_included": true, "bare_ionisation_energy_eV": 5.69, "bare_electron_affinity_eV": 4.57}, "fit": "5 cells of InSe(0001) on 3 of SiO₂(001), with [10-10] along [110], in 71.6 Å² and 150 atoms; the film is strained by +3.1% and −0.8% in the plane and −0.6% along its normal", "values": {"valence_offset_eV": 3.49, "conduction_offset_eV": -3.21, "work_of_separation_J_per_m2": 0.68, "shortest_distance_across_A": 2.08, "interface_dipole_eV": -2.15, "alignment": "straddling (type I), with the lower conduction edge in InSe and the higher valence edge in InSe"}, "standard_errors": {}, "definitions": {"valence_offset_eV": "The film's valence edge less the substrate's.", "conduction_offset_eV": "The film's conduction edge less the substrate's.", "work_of_separation_J_per_m2": "The energy to part the interface into two relaxed slabs, with the film still strained.", "shortest_distance_across_A": "The shortest distance between an atom of the substrate and one of the film.", "interface_dipole_eV": "How far joining raises the film's levels against the substrate's, from where a common vacuum level puts them."}, "search": ["the learned potential PET-MAD, with D3's dispersion, relaxed 32 placings, and has a work of separation of 0.68 J/m² for this one", "SiO₂ ends, before relaxing and in one cell of its face, in O, Si at 0.9 Å, O₂ at 1.8 Å, Si at 2.7 Å (the cut goes through a plane of O₂, and leaves it partly filled, with O)", "InSe ends, before relaxing and in one cell of its face, in Se, In at 1.3 Å"], "other_endings": [], "bonding": "shortest distance across 2.08 Å (In–O, the film's atom first); contacts within 1.17 times their covalent radii and 0.7 Å of both atoms' shortest: In–O 1.4 per nm² at 2.08 Å, Se–Si 1.4 per nm² at 2.40 Å", "structure": {"cell_A": [[4.886, 4.886, 0.0], [-9.771, 4.886, 0.0], [0.0, 0.0, 56.0]], "symbols": "O Si O O Si O O Si O O Si O O Si O O Si O O Si O O Si O O Si O O Si O O Si O O Si O O Si O O Si O O Si O O Si O O Si O O Si O O Si O O Si O O Si O O Si O O Si O O Si O O Si O O Si O O Si O O Si O O Si O O Si O Se In In Se Se In In Se Se In In Se Se In In Se Se In In Se Se In In Se Se In In Se Se In In Se Se In In Se Se In In Se Se In In Se Se In In Se Se In In Se Se In In Se Se In In Se", "substrate_atoms": 90, "positions_from_the_learned_potential_A": [[-2.71, 8.05, 7.33], [-7.09, 4.27, 8.22], [-5.57, 4.53, 8.63], [-3.1, 5.3, 9.08], [-4.55, 5.08, 9.76], [-0.26, 6.45, 10.37], [-4.33, 8.88, 10.93], [-4.83, 7.49, 11.56], [-3.69, 6.84, 12.5], [-1.26, 7.82, 12.43], [-2.44, 7.33, 13.4], [-2.97, 8.55, 14.31], [-1.92, 6.11, 14.31], [-7.33, 4.89, 15.22], [-6.11, 4.36, 16.13], [-3.66, 5.41, 16.13], [-4.89, 4.89, 17.05], [-0.53, 6.11, 17.96], [-4.36, 8.55, 17.96], [-4.89, 7.33, 18.87], [-3.66, 6.81, 19.76], [-1.19, 7.7, 19.91], [-2.52, 7.36, 20.75], [-2.95, 8.75, 21.44], [-2.38, 6.27, 21.92], [-7.56, 5.0, 22.56], [-6.46, 4.58, 23.65], [-3.8, 4.71, 23.77], [-5.13, 4.05, 24.33], [-4.69, 7.37, 23.95], [2.18, 3.16, 7.33], [2.69, 4.27, 8.22], [4.2, 4.53, 8.63], [-7.98, 5.3, 9.08], [-9.44, 5.08, 9.76], [-5.14, 6.45, 10.37], [0.55, 4.0, 10.93], [0.06, 2.61, 11.56], [1.2, 1.95, 12.5], [-6.14, 7.82, 12.43], [-7.33, 7.33, 13.4], [1.92, 3.66, 14.31], [-6.8, 6.11, 14.31], [2.44, 4.89, 15.22], [3.66, 4.36, 16.13], [-8.55, 5.41, 16.13], [0.0, 0.0, 17.05], [-5.41, 6.11, 17.96], [0.53, 3.66, 17.96], [0.0, 2.44, 18.87], [1.22, 1.88, 19.77], [-6.09, 7.79, 19.84], [2.37, 2.52, 20.69], [1.8, 3.84, 21.4], [-7.06, 6.34, 21.86], [2.3, 5.06, 22.32], [3.21, 4.48, 23.54], [-8.97, 5.16, 23.37], [-5.07, 8.84, 23.78], [0.77, 5.07, 25.36], [-2.71, 3.16, 7.33], [-2.2, 4.27, 8.22], [-0.68, 4.53, 8.63], [1.79, 5.3, 9.08], [0.33, 5.08, 9.76], [-0.26, 1.56, 10.37], [-4.33, 4.0, 10.93], [-4.83, 2.61, 11.56], [-3.69, 1.95, 12.5], [-1.26, 2.93, 12.43], [-2.44, 2.44, 13.4], [-2.97, 3.66, 14.31], [-1.92, 1.22, 14.31], [-2.44, 4.89, 15.22], [-1.22, 4.36, 16.13], [1.22, 5.41, 16.13], [-0.0, 4.89, 17.05], [-0.53, 1.22, 17.96], [-4.36, 3.66, 17.96], [0.0, 7.33, 18.87], [-3.62, 2.02, 19.8], [-1.2, 3.08, 19.72], [-2.36, 2.51, 20.68], [-2.72, 3.67, 21.73], [-1.73, 1.23, 21.44], [-2.54, 4.9, 22.76], [-1.25, 4.87, 23.71], [1.02, 5.85, 22.85], [0.04, 5.76, 24.15], [-0.31, 7.35, 24.43], [-2.07, 8.11, 48.67], [-4.69, 2.55, 47.42], [-4.7, 2.55, 44.63], [-5.98, 7.14, 43.39], [-4.68, 2.57, 40.28], [-5.35, 4.83, 39.04], [-5.35, 4.83, 36.25], [-4.67, 2.58, 35.0], [-5.33, 4.85, 31.9], [-3.08, 4.16, 30.75], [0.86, 5.15, 27.43], [-5.29, 4.73, 26.63], [-0.11, 1.27, 48.67], [-7.63, 5.48, 47.42], [-7.63, 5.48, 44.63], [0.86, 5.18, 43.39], [-7.61, 5.5, 40.28], [1.49, 2.87, 39.04], [1.49, 2.88, 36.25], [-7.61, 5.51, 35.0], [1.51, 2.89, 31.9], [-6.0, 7.09, 30.69], [-2.27, 8.15, 27.92], [1.62, 2.67, 26.63], [-5.98, 7.13, 48.67], [-3.72, 6.46, 47.42], [-3.72, 6.46, 44.63], [-0.11, 1.27, 43.39], [-3.7, 6.48, 40.28], [-4.37, 8.73, 39.04], [-4.37, 8.74, 36.25], [-3.7, 6.48, 35.0], [-4.35, 8.76, 31.9], [-2.1, 8.09, 30.7], [-3.05, 4.08, 28.02], [-4.47, 8.87, 26.63], [-3.05, 4.2, 48.67], [-0.79, 3.52, 47.42], [-0.79, 3.53, 44.63], [-2.07, 8.11, 43.39], [-0.77, 3.54, 40.28], [-1.44, 5.8, 39.04], [-1.44, 5.81, 36.25], [-0.77, 3.55, 35.0], [-1.42, 5.82, 31.9], [0.85, 5.15, 30.43], [-0.1, 1.3, 28.0], [-1.69, 5.91, 26.86], [0.86, 5.17, 48.67], [3.12, 4.5, 47.42], [3.12, 4.51, 44.63], [-3.05, 4.2, 43.39], [3.14, 4.52, 40.28], [-2.42, 1.89, 39.04], [-2.42, 1.9, 36.25], [3.14, 4.53, 35.0], [-2.4, 1.92, 31.9], [-0.15, 1.25, 30.73], [-5.98, 7.12, 27.87], [-2.2, 2.07, 26.66]], "relaxed_positions_A": [[-2.71, 8.05, 7.33], [-7.09, 4.27, 8.22], [-5.57, 4.53, 8.63], [-3.1, 5.3, 9.08], [-4.55, 5.08, 9.76], [-0.26, 6.45, 10.37], [-4.33, 8.88, 10.93], [-4.83, 7.49, 11.56], [-3.69, 6.84, 12.5], [-1.26, 7.82, 12.43], [-2.44, 7.33, 13.4], [-2.97, 8.55, 14.31], [-1.92, 6.11, 14.31], [-7.33, 4.89, 15.22], [-6.11, 4.36, 16.13], [-3.66, 5.41, 16.13], [-4.89, 4.89, 17.05], [-0.53, 6.11, 17.96], [-4.36, 8.55, 17.96], [-4.89, 7.33, 18.87], [-3.65, 6.8, 19.75], [-1.19, 7.7, 19.9], [-2.52, 7.36, 20.75], [-2.96, 8.76, 21.43], [-2.37, 6.27, 21.91], [-7.57, 4.99, 22.55], [-6.46, 4.56, 23.63], [-3.8, 4.71, 23.76], [-5.13, 4.04, 24.32], [-4.67, 7.36, 23.85], [2.18, 3.16, 7.33], [2.69, 4.27, 8.22], [4.2, 4.53, 8.63], [-7.98, 5.3, 9.08], [-9.44, 5.08, 9.76], [-5.14, 6.45, 10.37], [0.55, 4.0, 10.93], [0.06, 2.61, 11.56], [1.2, 1.95, 12.5], [-6.14, 7.82, 12.43], [-7.33, 7.33, 13.4], [1.92, 3.66, 14.31], [-6.8, 6.11, 14.31], [2.44, 4.89, 15.22], [3.66, 4.36, 16.13], [-8.55, 5.41, 16.13], [0.0, 0.0, 17.05], [-5.41, 6.11, 17.96], [0.53, 3.66, 17.96], [0.0, 2.44, 18.87], [1.22, 1.89, 19.77], [-6.09, 7.79, 19.84], [2.37, 2.51, 20.7], [1.82, 3.84, 21.41], [-7.05, 6.33, 21.85], [2.32, 5.06, 22.34], [3.23, 4.49, 23.57], [-8.95, 5.17, 23.39], [-5.05, 8.83, 23.81], [0.76, 5.07, 25.35], [-2.71, 3.16, 7.33], [-2.2, 4.27, 8.22], [-0.68, 4.53, 8.63], [1.79, 5.3, 9.08], [0.33, 5.08, 9.76], [-0.26, 1.56, 10.37], [-4.33, 4.0, 10.93], [-4.83, 2.61, 11.56], [-3.69, 1.95, 12.5], [-1.26, 2.93, 12.43], [-2.44, 2.44, 13.4], [-2.97, 3.66, 14.31], [-1.92, 1.22, 14.31], [-2.44, 4.89, 15.22], [-1.22, 4.36, 16.13], [1.22, 5.41, 16.13], [0.0, 4.89, 17.05], [-0.53, 1.22, 17.96], [-4.36, 3.66, 17.96], [0.0, 7.33, 18.87], [-3.62, 2.02, 19.8], [-1.2, 3.08, 19.72], [-2.36, 2.5, 20.68], [-2.72, 3.67, 21.72], [-1.72, 1.22, 21.45], [-2.54, 4.9, 22.75], [-1.24, 4.86, 23.69], [1.04, 5.85, 22.85], [0.05, 5.75, 24.13], [-0.3, 7.34, 24.42], [-2.09, 8.12, 48.64], [-4.72, 2.56, 47.4], [-4.72, 2.57, 44.6], [-6.0, 7.15, 43.36], [-4.71, 2.58, 40.26], [-5.38, 4.84, 39.01], [-5.38, 4.85, 36.22], [-4.7, 2.59, 34.98], [-5.36, 4.86, 31.88], [-3.11, 4.18, 30.72], [0.85, 5.17, 27.42], [-5.32, 4.73, 26.61], [-0.14, 1.28, 48.64], [-7.65, 5.49, 47.4], [-7.66, 5.5, 44.6], [0.84, 5.2, 43.36], [-7.64, 5.51, 40.26], [1.46, 2.89, 39.01], [1.46, 2.89, 36.22], [-7.63, 5.52, 34.98], [1.48, 2.91, 31.88], [-6.02, 7.11, 30.66], [-2.3, 8.16, 27.89], [1.6, 2.67, 26.59], [-6.0, 7.14, 48.64], [-3.74, 6.47, 47.4], [-3.75, 6.48, 44.6], [-0.14, 1.29, 43.36], [-3.73, 6.49, 40.26], [-4.4, 8.75, 39.01], [-4.4, 8.76, 36.22], [-3.72, 6.5, 34.98], [-4.38, 8.77, 31.88], [-2.13, 8.11, 30.67], [-3.07, 4.1, 28.0], [-4.52, 8.88, 26.57], [-3.07, 4.21, 48.64], [-0.81, 3.54, 47.4], [-0.82, 3.55, 44.6], [-2.1, 8.13, 43.36], [-0.8, 3.56, 40.26], [-1.47, 5.82, 39.01], [-1.47, 5.83, 36.22], [-0.79, 3.57, 34.98], [-1.45, 5.84, 31.88], [0.83, 5.17, 30.41], [-0.12, 1.32, 27.96], [-1.73, 5.93, 26.81], [0.84, 5.19, 48.64], [3.1, 4.52, 47.4], [3.09, 4.52, 44.6], [-3.07, 4.22, 43.36], [3.11, 4.54, 40.26], [-2.45, 1.91, 39.01], [-2.44, 1.92, 36.22], [3.12, 4.54, 34.98], [-2.43, 1.93, 31.88], [-0.17, 1.26, 30.7], [-6.01, 7.13, 27.85], [-2.22, 2.1, 26.62]], "largest_force_eV_per_A": 0.077}, "notes_on_the_results": {"warnings": ["Alone, the slab of SiO₂ has states deep in its gap, as a face that isn't fully reconstructed does. Its bare levels, the dipole and the work may therefore be far from a real surface's, and so may the line-up where the crystals hardly bond.", "The joined cell has rearranged, moving an atom of O in SiO₂ by 1.9 Å, and another search could end elsewhere.", "Alone, the slab of SiO₂ has rearranged, moving an atom of O by 1.7 Å, much as in the joined cell. Its bare levels are that slab's, and the work is measured against it."]}, "run_times": ["structure search with the learned potential PET-MAD and D3 (150 atoms): 352 s on 16 vCPUs (AMD EPYC).", "r²SCAN+rVV10 potentials and edges of a bulk crystal in our DFT code, 2 runs (4 to 6 atoms): 6 to 8 s each on 16 vCPUs (AMD EPYC, Intel Xeon).", "HSE06 band edges of a bulk crystal in our DFT code, 2 runs (4 to 6 atoms): 8 to 13 s each on 16 vCPUs (AMD EPYC).", "r²SCAN+rVV10 relaxation of a slab in our DFT code, 3 runs (60 to 150 atoms): 145 to 572 s each on 16 vCPUs (Intel Xeon).", "r²SCAN+rVV10 single point of a slab in our DFT code, 3 runs (60 to 150 atoms): 35 to 140 s each on 16 vCPUs (AMD EPYC, Intel Xeon)."]}